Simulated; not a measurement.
{"series": "Paramagnetic pairs with F on a site of O in bixbyite Y₂O₃, at the charge -1", "what_changes": "its partner (a small v is a vacancy)", "about": "These values are gathered from the members' own records, and the series may have further members that aren't given here. A pair of members is compared in the methods that have both. The methods disagree on it if two put it in opposite orders, each by more than any stated margin, and it's otherwise too close to tell if one is within that margin. Signs are counted likewise. A percentage is null where the mean size is within the margin. Agreement between methods doesn't show that they're right.", "quantities": [{"quantity": "the principal hyperfine coupling of ¹⁷O, for the shell and along the axis where it's largest in HSE06, in MHz", "methods_and_checks": ["These are calculated by DFT in VASP, in HSE06, a dielectric-dependent PBE0, r²SCAN and PBEsol, all at HSE06's static structure, with no spin–orbit coupling. Even in the hybrids, a small isotropic part can be off by tens of per cent or more for that reason, as each record's tests on radicals show. Each cell has one k-point. For the same spin density a coupling goes as 1/S. Against measured couplings, HSE06's median error in size was 7% for nuclei other than transition-metal guests' own, which passed our check, and 39% for those, which missed it: d³ and d⁵ ions were too small, and the d⁷ and d⁸ ions of Co, Ni and Cu too large."], "members": [{"member": "Ca_Y, S = 1/2", "note": "on site 1 of Y's 2 kinds (6 O at a mean 2.28 Å in the crystal)", "HSE06": -22.8, "DD-PBE0": -23.4, "r²SCAN": -25.6, "PBEsol": -19.6}, {"member": "F_O, S = 1/2", "HSE06": -21.2, "DD-PBE0": -21.9, "r²SCAN": -23.7, "PBEsol": -16.3}, {"member": "Ge_Y, S = 1/2", "note": "on site 2 of Y's 2 kinds (6 O at a mean 2.28 Å in the crystal)", "HSE06": -18.2, "DD-PBE0": -18.6, "r²SCAN": -24.9, "PBEsol": -14.7}, {"member": "H_i, S = 1/2", "HSE06": -22.3, "DD-PBE0": -22.9, "r²SCAN": -25.1, "PBEsol": -19.1}, {"member": "Hf_Y, S = 1/2", "note": "on site 2 of Y's 2 kinds (6 O at a mean 2.28 Å in the crystal)", "HSE06": -24.9, "DD-PBE0": -25.5, "r²SCAN": -27.7, "PBEsol": -20.9}, {"member": "N_O, S = 1/2", "note": "never the lowest charge", "HSE06": -22.8, "DD-PBE0": -23.4, "r²SCAN": -25.6, "PBEsol": -19.6}, {"member": "Si_Y, S = 1/2", "note": "on site 2 of Y's 2 kinds (6 O at a mean 2.28 Å in the crystal)", "HSE06": -26.6, "DD-PBE0": -27.1, "r²SCAN": -33.4, "PBEsol": -20.9}, {"member": "Zr_Y, S = 1/2", "note": "on site 2 of Y's 2 kinds (6 O at a mean 2.28 Å in the crystal); a small coupling of Zr is rough", "HSE06": -24.7, "DD-PBE0": -25.4, "r²SCAN": -27.6, "PBEsol": -21.0}, {"member": "v_Y, S = 1/2", "note": "on site 1 of Y's 2 kinds (6 O at a mean 2.28 Å in the crystal); never the lowest charge", "HSE06": -293.0, "DD-PBE0": -297.0, "r²SCAN": -314.0, "PBEsol": -195.0}], "agreement": {"margin": 1.0, "all methods": {"on_each_member's_sign": {"agree": 9, "disagree": 0}, "on_each_pair's_order": {"agree": 25, "disagree": 1, "too_close_to_tell": 10}}, "DD-PBE0 against HSE06": {"on_each_member's_sign": {"agree": 9, "disagree": 0}, "on_each_pair's_order": {"agree": 31, "disagree": 0, "too_close_to_tell": 5}, "mean_difference": -0.967, "mean_absolute_difference_as_percent_of_the_mean_size": 1.8, "mean_absolute_difference_in_changes_between_members_as_percent_of_their_mean_size": 1.4}, "r²SCAN against HSE06": {"on_each_member's_sign": {"agree": 9, "disagree": 0}, "on_each_pair's_order": {"agree": 28, "disagree": 1, "too_close_to_tell": 7}, "mean_difference": -5.68, "mean_absolute_difference_as_percent_of_the_mean_size": 10.7, "mean_absolute_difference_in_changes_between_members_as_percent_of_their_mean_size": 8.4}, "PBEsol against HSE06": {"on_each_member's_sign": {"agree": 9, "disagree": 0}, "on_each_pair's_order": {"agree": 30, "disagree": 0, "too_close_to_tell": 6}, "mean_difference": 14.4, "mean_absolute_difference_as_percent_of_the_mean_size": 27.2, "mean_absolute_difference_in_changes_between_members_as_percent_of_their_mean_size": 34.8}}}, {"quantity": "the principal hyperfine coupling of ⁸⁹Y, for the shell and along the axis where it's largest in HSE06, in MHz", "methods_and_checks": ["These are calculated by DFT in VASP, in HSE06, a dielectric-dependent PBE0, r²SCAN and PBEsol, all at HSE06's static structure, with no spin–orbit coupling. Even in the hybrids, a small isotropic part can be off by tens of per cent or more for that reason, as each record's tests on radicals show. Each cell has one k-point. For the same spin density a coupling goes as 1/S. Against measured couplings, HSE06's median error in size was 7% for nuclei other than transition-metal guests' own, which passed our check, and 39% for those, which missed it: d³ and d⁵ ions were too small, and the d⁷ and d⁸ ions of Co, Ni and Cu too large."], "members": [{"member": "Ca_Y, S = 1/2", "note": "on site 1 of Y's 2 kinds (6 O at a mean 2.28 Å in the crystal)", "HSE06": -42.3, "DD-PBE0": -42.8, "r²SCAN": -40.7, "PBEsol": -42.8}, {"member": "F_O, S = 1/2", "HSE06": -58.6, "DD-PBE0": -58.8, "r²SCAN": -46.7, "PBEsol": -57.7}, {"member": "Ge_Y, S = 1/2", "note": "on site 2 of Y's 2 kinds (6 O at a mean 2.28 Å in the crystal)", "HSE06": -14.0, "DD-PBE0": -14.2, "r²SCAN": -13.5, "PBEsol": -14.7}, {"member": "H_i, S = 1/2", "HSE06": -59.1, "DD-PBE0": -59.4, "r²SCAN": -55.3, "PBEsol": -61.9}, {"member": "Hf_Y, S = 1/2", "note": "on site 2 of Y's 2 kinds (6 O at a mean 2.28 Å in the crystal)", "HSE06": -59.4, "DD-PBE0": -59.8, "r²SCAN": -56.2, "PBEsol": -60.5}, {"member": "N_O, S = 1/2", "note": "never the lowest charge", "HSE06": -40.1, "DD-PBE0": -40.6, "r²SCAN": -38.4, "PBEsol": -40.8}, {"member": "Si_Y, S = 1/2", "note": "on site 2 of Y's 2 kinds (6 O at a mean 2.28 Å in the crystal)", "HSE06": -8.6, "DD-PBE0": -8.78, "r²SCAN": -7.43, "PBEsol": -9.37}, {"member": "Zr_Y, S = 1/2", "note": "on site 2 of Y's 2 kinds (6 O at a mean 2.28 Å in the crystal); a small coupling of Zr is rough", "HSE06": -58.9, "DD-PBE0": -59.3, "r²SCAN": -55.7, "PBEsol": -60.2}, {"member": "v_Y, S = 1/2", "note": "on site 1 of Y's 2 kinds (6 O at a mean 2.28 Å in the crystal); never the lowest charge", "HSE06": 7.91, "DD-PBE0": 7.97, "r²SCAN": 8.03, "PBEsol": 6.63}], "agreement": {"margin": 1.0, "all methods": {"on_each_member's_sign": {"agree": 9, "disagree": 0}, "on_each_pair's_order": {"agree": 30, "disagree": 0, "too_close_to_tell": 6}}, "DD-PBE0 against HSE06": {"on_each_member's_sign": {"agree": 9, "disagree": 0}, "on_each_pair's_order": {"agree": 30, "disagree": 0, "too_close_to_tell": 6}, "mean_difference": -0.291, "mean_absolute_difference_as_percent_of_the_mean_size": 0.8, "mean_absolute_difference_in_changes_between_members_as_percent_of_their_mean_size": 0.7}, "r²SCAN against HSE06": {"on_each_member's_sign": {"agree": 9, "disagree": 0}, "on_each_pair's_order": {"agree": 30, "disagree": 0, "too_close_to_tell": 6}, "mean_difference": 3.02, "mean_absolute_difference_as_percent_of_the_mean_size": 7.8, "mean_absolute_difference_in_changes_between_members_as_percent_of_their_mean_size": 11.8}, "PBEsol against HSE06": {"on_each_member's_sign": {"agree": 9, "disagree": 0}, "on_each_pair's_order": {"agree": 30, "disagree": 0, "too_close_to_tell": 6}, "mean_difference": -0.917, "mean_absolute_difference_as_percent_of_the_mean_size": 2.9, "mean_absolute_difference_in_changes_between_members_as_percent_of_their_mean_size": 3.5}}}]}